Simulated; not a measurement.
{"formula": "K2TaH7", "space_group": "C2/c", "property": "Bader charges", "method": {"name": "r²SCAN, with Bader's analysis of the density", "program": "our DFT code", "known_error": "In our tests on over 100 crystals, our DFT code's and VASP's mean charges of an element differed by 0.01 e in the median, and by about 0.3 e at most, in perchlorates, where our DFT code's match a calculation with all the electrons."}, "notes": ["A Bader charge is not an oxidation state: in a salt it's usually smaller, and in an alloy it also counts how the atoms share the space.", "Our own script averages the atoms' charges, and gives any maximum of the density on a bond between two like atoms of a non-metal or metalloid to those atoms.", "The values leave out spin–orbit coupling.", "The remaining notes are on the crystal's structure and ground state.", "The gap in r²SCAN is typically 20 to 30% too narrow, by our tests."], "values": {"mean_charges_e": {"K": 0.81, "Ta": 2.08, "H": -0.53}, "mean_basin_volumes_Å3": {"K": 19.5, "Ta": 11.8, "H": 8.9}}, "structure": {"cell": {"a": 12.596, "b": 6.335, "c": 6.619, "beta": 120.92}, "sites": [["K", "8f", 0.1702, 0.0249, 0.1382], ["Ta", "4e", 0, 0.4812, 0.25], ["H", "4e", 0, 0.19, 0.25], ["H", "8f", 0.0664, 0.3942, 0.0535], ["H", "8f", 0.1032, 0.2986, 0.7837], ["H", "8f", 0.1563, 0.3768, 0.4385]], "relaxed_in": "r²SCAN", "starting_structure": "a guess, made by putting other elements into another crystal's structure, and relaxing or resizing it with learned potentials"}, "ground_state": {"method": "r²SCAN", "program": "our DFT code", "energy_above_hull_meV_per_atom": 0, "magnetic_order": "none"}, "run_times": {"this_property": ["Our DFT code, r²SCAN single point with Bader charges (20 atoms, 180 k-points): 7 s on 16 vCPUs (AMD EPYC)."]}}